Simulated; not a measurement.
{"property": "the binding of an adsorbed atom to a step, and its effect on the step's energy", "crystal": "fcc Cu", "terrace": "(111)", "step": "the B step (close-packed, with a triangular microfacet)", "guest": "I", "series": ["Adsorbed atoms at the B step (close-packed, with a triangular microfacet) on Cu(111), by the guest", "I adsorbed at steps, by the surface and its step"], "method": "Plane-wave PAW DFT in VASP 6.6.1, in r²SCAN+rVV10, PBEsol and RPBE, with the datasets Cu and I (made for PBE), a cutoff of 400 eV and 0.3 eV of first-order Methfessel–Paxton smearing, from which the energies are extrapolated to none. In rVV10, b is 11.95. PBEsol relaxed the atoms, keeping their symmetry, until no force passed 0.015 eV/Å, with rough real-space projectors and 8 k-points in the whole zone. Each method's energy is a single point on that structure, stretched to the method's own bulk lattice, on 18 k-points in PBEsol and as dense a mesh in the others. The runs have no spin. There is no spin–orbit, zero-point or thermal term. No reconstruction was tried, though some real faces and edges have one. The slab is a (332) vicinal face of 81 atoms, about 5 layers thick with its lowest 39 atoms held, whose terraces are 11.7 Å wide. It has one guest in each 7.6 Å along the steps. All sites share that cell and k-mesh, and the single points have a dipole correction.", "definitions": "The guest was relaxed from 4 hollow, bridge and top sites in the terrace's middle, and from 6 at the step: the hollows beside its edge or its foot, which is the lower terrace's first bare row, and the edge's bridges and tops. Of those starts, 1 was stopped after at most 15 steps, while still moving and over 0.5 eV above the lowest at the same place. Starts that ended alike are listed once, and one that slid to a repeat of a terrace's site nearer to a step is left out, though it can lie lower. Up to three sites at each place, within 0.15 eV of its lowest, then had each method's single point. No vibrations were calculated, so some sites may be saddles. Sites under the surface, at kinks or in place of a host's atom weren't tried, and may lie lower. The binding is the lowest energy in the terrace's middle less the lowest at the step, so a positive one means that the guest gathers at steps. The ratio of occupancies is the Boltzmann factor of that alone, for dilute guests in equilibrium. The change in the step's energy is for moving one guest from the terraces to each 7.6 Å of step. Distances are PBEsol's, with the edge and the terrace's plane taken at the unrelaxed sites, and neighbours' coordinates are along the step, across it towards the lower terrace, and up from the terrace. A change in the work function is from the clean slab's, is converged only to about 0.04 eV, and is left out where a run's density hadn't settled enough for that.", "known_errors": "This method missed our check against 30 observations of whether a guest gathers at steps, which asked it to beat always guessing steps. The sign of r²SCAN+rVV10's binding was right in 27 of the 29 that it was run on, and PBEsol's and RPBE's in 28 of 30, exactly as many as by that guess. Every wrong sign was that of a binding within about 0.06 eV of zero, and r²SCAN+rVV10's for Fe in Pt compared unlike magnetic states. The test is weak: only two of the observed guests stay on terraces, several were seen as rows and not as single atoms, and it doesn't test the binding's size. Those counts are for our usual k-mesh. On a denser one, r²SCAN+rVV10's binding of S on Cu(100) goes from just under zero to 0.02 eV, which makes that sign wrong too. The cell's size is the largest numerical error that we found. In PBEsol tests of guests on Cu, Mo and Ru, terraces about 1.5 times as wide moved the binding by 0.01 to 0.12 eV, which is 5 to 40% of those over 0.1 eV. From five to seven layers, that of Cu in Mo ranged from 0.30 to 0.35 eV. From five to eight, that of In in Cu fell from 0.13 to 0.09 eV, though on a denser k-mesh only from 0.11 to 0.10. Denser meshes moved four guests' bindings by at most 0.02 eV (17%), but that of S on a thinner slab of Cu(100) from 0.03 to 0.06 eV. For 40 guests on Cu and Ag that we chose for their sensitivity to the mesh, one 1.4 times as dense each way as our usual one moved the bindings by a median of 0.03 eV and by at most 0.05 eV, and those over 0.1 eV by 4 to 30%. On Al, a mesh 1.7 times as dense each way as our usual one moved them by up to 0.05 eV, which took that of Ag from 0.25 to 0.20 eV (20%). Relaxing in each method moved those of In and O on Cu, which have no spin, by under 0.01 eV (5%). In r²SCAN+rVV10 it lowered that of Mo in Cu, whose moment differs between methods, by 0.03 eV (19%). Randomly moved starts found no lower site in four cases.", "binding_to_the_step_eV": {"r²SCAN+rVV10": 0.21, "PBEsol": 0.22, "RPBE": 0.23}, "lowest_at_the_step": {"r²SCAN+rVV10": "site 3", "PBEsol": "site 3", "RPBE": "site 3"}, "check_of_the_k_mesh": "On the relaxations' mesh, which is about 1.5 times as coarse each way, PBEsol's binding changes by -18 meV (8%), and its energies relative to the terrace by up to 28 meV.", "log10_of_the_ratio_of_the_best_step_site's_occupancy_to_the_best_terrace_site's": {"25 °C": {"r²SCAN+rVV10": 3.5, "PBEsol": 3.6, "RPBE": 3.9}, "200 °C": {"r²SCAN+rVV10": 2.2, "PBEsol": 2.3, "RPBE": 2.5}, "400 °C": {"r²SCAN+rVV10": 1.5, "PBEsol": 1.6, "RPBE": 1.7}}, "change_in_the_step's_energy_at_this_coverage_meV_per_ang": {"r²SCAN+rVV10": -27, "PBEsol": -29, "RPBE": -30}, "clean_step_energy_from_thicker_slabs_meV_per_ang": {"r²SCAN+rVV10": 125, "PBEsol": 119, "RPBE": 84}, "sites": [{"site": 1, "place": "on the terrace, in an hcp hollow", "nearest_atoms": "3 Cu of the terrace at 2.62 Å", "above_the_terrace's_plane_ang": 2.14, "energy_relative_to_the_lowest_on_the_terrace_eV": {"r²SCAN+rVV10": 0.0, "PBEsol": 0.0, "RPBE": 0.0}, "neighbours_from_the_guest_ang": ["Cu -1.30 -0.75 -2.15", "Cu 0.00 1.49 -2.15", "Cu 1.30 -0.75 -2.15"]}, {"site": 2, "place": "on the terrace, in an fcc hollow", "nearest_atoms": "3 Cu of the terrace at 2.61 to 2.63 Å", "above_the_terrace's_plane_ang": 2.14, "energy_relative_to_the_lowest_on_the_terrace_eV": {"r²SCAN+rVV10": 0.01, "PBEsol": 0.01, "RPBE": 0.01}}, {"site": 3, "place": "at the step, in an fcc hollow", "nearest_atoms": "2 Cu of the edge at 2.57 Å and 1 Cu of the terrace at 2.72 Å", "beyond_the_edge_ang": -0.49, "above_the_edge_ang": 2.08, "neighbours_from_the_guest_ang": ["Cu -1.30 0.46 -2.17", "Cu 1.30 0.46 -2.17", "Cu 0.00 -1.75 -2.08"]}, {"site": 4, "place": "at the step", "nearest_atoms": "2 Cu of the edge at 2.66 Å, 2 Cu of the terrace at 2.88 Å and 1 Cu of the foot at 2.98 Å", "beyond_the_edge_ang": 2.22, "above_the_edge_ang": 0.45, "change_in_the_work_function_eV": {"PBEsol": -0.11}}, {"site": 5, "place": "at the step, in an hcp hollow", "nearest_atoms": "1 Cu of the edge at 2.57 Å and 2 Cu of the terrace at 2.68 Å", "beyond_the_edge_ang": -1.26, "above_the_edge_ang": 2.13}, {"site": 6, "place": "at the step", "nearest_atoms": "1 Cu of the edge at 2.53 Å and 1 Cu of the terrace at 2.62 Å", "beyond_the_edge_ang": 2.38, "above_the_edge_ang": 0.54, "energy_above_this_place's_lowest_in_the_relaxations_eV": {"PBEsol": 0.24}}], "clean_slab_in_PBEsol": {"work_function_eV": 4.74, "atom_of_the_terrace": {"neighbours_within_3.0_ang": 9, "filled_d_states'_centre_relative_to_the_Fermi_level_eV": -2.63}, "atom_of_the_foot": {"neighbours_within_3.0_ang": 11, "filled_d_states'_centre_relative_to_the_Fermi_level_eV": -2.85}, "atom_of_the_edge": {"neighbours_within_3.0_ang": 7, "filled_d_states'_centre_relative_to_the_Fermi_level_eV": -2.46}}, "bulk_lattices_ang": {"r²SCAN+rVV10": {"a": 3.571}, "PBEsol": {"a": 3.57}, "RPBE": {"a": 3.677}}, "run_times": ["r²SCAN+rVV10 fit of a bulk lattice, in VASP (1 atoms): 269 s on 16 vCPUs (AMD EPYC).", "PBEsol fit of a bulk lattice, in VASP (1 atoms): 50 s on 16 vCPUs (AMD EPYC).", "RPBE fit of a bulk lattice, in VASP (1 atoms): 55 s on 16 vCPUs (AMD EPYC).", "PBEsol relaxation of a slab, in VASP (27 atoms): 444 s on 16 vCPUs (AMD EPYC).", "PBEsol relaxation of a slab, in VASP, 9 runs (82 atoms): 690 to 5,009 s each on 32 vCPUs (AMD EPYC, Intel Xeon).", "PBEsol relaxation of a slab, in VASP, which ended unfinished, 4 runs (82 atoms): 1,333 to 1,840 s each on 32 vCPUs (AMD EPYC).", "PBEsol single point of a slab, in VASP, 7 runs (81 to 82 atoms): 619 to 3,317 s each on 32 vCPUs (AMD EPYC).", "r²SCAN+rVV10 single point of a slab, in VASP, 5 runs (82 atoms): 937 to 1,463 s each on 32 vCPUs (AMD EPYC, Intel Xeon).", "RPBE single point of a slab, in VASP, 5 runs (82 atoms): 1,093 to 1,235 s each on 32 vCPUs (AMD EPYC, Intel Xeon)."]}